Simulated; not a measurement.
{"formula": "Mg3Ni2Si", "space_group": "Fd-3m", "property": "orbital make-up of the electronic states", "method": {"name": "r²SCAN, with Löwdin's projections of the states", "program": "our DFT code", "known_error": "In our tests on 61 crystals, our DFT code and VASP agreed within 0.05 eV on a centre and 1 point on a share nine times in ten, but another choice of orbitals often changes a share by 10 to 60% of itself, and typically moves a centre by 0.1 eV, or by 0.3 for an early metal's d and 0.7 for a metal's p."}, "notes": ["Our DFT code projects the states on free atoms' orbitals, made orthogonal by Löwdin's method, and our own script averages over energy, so counts and shares are approximate.", "A shell's centre is the mean energy of the middle 80% of its filled states, over all its element's atoms, and its marks are the means around their 10% and 90% points. Its count includes its share of the bonds, so a formally empty shell has one too.", "Energies are from the Fermi level, and states are counted down to −12 eV, or −17 for Si 3p. A shell may have gaps between its marks, so its centre is a mean and needn't be a level. Weight in a distant band can pull a mark far out, and the centre too.", "Densities of states are of both spins, and are converged to about 5%, except beside narrow peaks and in dips. Those at the Fermi level are averaged over about 0.1 eV, so beside a steep edge they take in its tail."], "caution": "Some of these results are doubtful; see the notes after them.", "structure": {"origin_choice": 2, "cell": {"a": 11.233}, "sites": [["Mg", "48f", 0.4281, 0.125, 0.125], ["Ni", "32e", 0.2054, 0.2054, 0.2054], ["Si", "16c", 0, 0, 0]], "relaxed_in": "r²SCAN", "starting_structure": "a guess, made by putting other elements into another crystal's structure, and relaxing or resizing it with learned potentials"}, "values": {"filled_shells": {"Ni 3d": {"electrons_per_atom": 9.0, "centre_eV": -2.03, "lower_mark_eV": -3.6, "upper_mark_eV": -1.0}, "Si 3p": {"electrons_per_atom": 3.6, "centre_eV": -4.11, "lower_mark_eV": -6.3, "upper_mark_eV": -0.9}}, "states_at_the_fermi_level_per_eV_per_atom": 0.42, "mean_states_per_eV_per_atom_in_ranges_from_the_fermi_level": {"−1.5 to 0 eV": 0.75, "−0.3 to 0 eV": 0.46, "0 to 0.3 eV": 0.37, "0 to 1.5 eV": 0.3}, "shares_at_the_fermi_level_percent": {"Ni 3d": 41, "Si 3p": 19, "the rest": 40}, "states_at_the_fermi_level_per_eV_per_atom_of_its_element": {"Ni 3d": 0.52, "Si 3p": 0.48}}, "ground_state": {"method": "r²SCAN", "program": "our DFT code", "energy_above_hull_meV_per_atom": 0, "magnetic_order": "none"}, "notes_on_the_results": {"notes": ["Within 1.5 eV of the Fermi level the density of states, per eV and atom and averaged over about 0.1 eV, is highest (2.24) at the lower end of that range. Within 1.5 eV of the Fermi level it is lowest (0.072) at +0.55 eV.", "The rest of the states lies in shells that aren't named, such as most elements' outer s, or in no orbital, as between the atoms. At the Fermi level it is so large that the named shells are a poor description. Most metals' empty p shells aren't projected on, so their neighbours' counts and shares take in part of that weight."]}, "run_times": {"this_property": ["Our DFT code, r²SCAN single point with density of states (24 atoms, 6×6×6 k-mesh, 10×10×10 k-mesh for the density of states): 40 s on 16 vCPUs (Intel Xeon)."]}}